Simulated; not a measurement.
{"formula": "NiAl12", "space_group": "Im-3", "property": "plasma frequency and Fermi velocity", "method": {"name": "r²SCAN", "program": "The DFT code and BoltzTraP2 26.3.1", "known_error": "In our tests on 28 metals, its plasma frequencies missed the measured ones by 13% in the median and were mostly too high, most of all in the magnets Fe and FeSn, at 1.7 and 2.6 times the measured."}, "notes": ["BoltzTraP2 interpolated the bands from 1030 irreducible k-points. The sums over the Fermi surface are at 300 K, without spin–orbit coupling. The plasma frequency is Drude's, unscreened. All electrons are taken to have one mean free path λ, which isn't calculated. Correlations that make electrons heavier are left out."], "structure": {"cell": {"a": 7.445}, "sites": [["Ni", "2a", 0, 0, 0], ["Al", "24g", 0, 0.1874, 0.3066]], "relaxed_in": "r²SCAN", "starting_structure": "a guess, made by putting other elements into another crystal's structure, and relaxing or resizing it with learned potentials"}, "values": {"plasma_frequency_eV": 6.92, "rms_fermi_velocity_1e5_m_per_s": 8.62, "resistivity_times_mean_free_path_1e-16_ohm_m2": 9.55}, "ground_state": {"method": "r²SCAN", "program": "dft", "energy_above_hull_meV_per_atom": 85, "magnetic_order": "none"}, "notes_on_the_results": {"notes": ["On their own k-mesh, these sums have 0.39 states per eV and atom at the Fermi level."]}, "run_times": {"this_property": ["r²SCAN single point with band energies, 2 runs (13 atoms, 6×6×6 k-mesh): 7 s (bands at 24 k-points) and 11 s (bands at 61 k-points) on 4 vCPUs (AMD EPYC).", "r²SCAN single point with band energies, 7 runs (13 atoms, 6×6×6 k-mesh): from 6 s (bands at 148 k-points) to 17 s (bands at 1,030 k-points) on 16 vCPUs (AMD EPYC), summing to 82 s.", "BoltzTraP2, band interpolation and Boltzmann transport, 5 runs (13 atoms): from 15 s (7 bands, 396 irreducible k-points) to 21 s (7 bands, 1,030 irreducible k-points) on 4 vCPUs (Intel Xeon), summing to 87 s.", "Together these used 29 vCPU-minutes."]}}